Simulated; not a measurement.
{"property": "how strain changes a point defect's energies", "host": "α-quartz", "formula": "SiO2", "defect": "As on a site of Si paired with B on a site of Si", "symbol": "As_Si–B_Si", "method": "Plane-wave PAW DFT, in a supercell of 144 sites with one k-point away from Γ, Gaussian smearing of 0.01 eV and no symmetry, at 0 K and without vibrations, dispersion or spin–orbit coupling. Each charge starts from its own lowest site, structure and spin, which a search of many sites, rebonded shapes and random moves had found in r²SCAN and HSE06, without strain and with an older build. HSE06 relaxed the atoms to 0.005 eV/Å without strain, and to 0.01 at each strain of the series. DD-r²SCAN, r²SCAN and HSEsol each moved the atoms again, without strain. Each method has its own lattice and elastic constants, and its cutoff's middle is 510 eV in HSE06, 570 eV in DD-r²SCAN, 570 eV in r²SCAN and 570 eV in HSEsol. DD-r²SCAN is a dielectric-dependent global hybrid on r²SCAN, whose 41.7% of exact exchange is the inverse of r²SCAN's optical permittivity. G₀W₀ gives only the slope of the host's gap, on r²SCAN's orbitals and lattice and among 4×4×2 k-points, and warned that its gap or screening isn't converged. Each relaxed cell was searched for lower electronic states, with an open shell's net spin held. A strained one starts from the unstrained structure and magnetic order, so another form may come lower under strain. Dipoles come from the stress less the perfect supercell's, averaged over the defect's own symmetry. Charged formation energies have Kumagai and Oba's correction, with r²SCAN's static permittivity and its slope in the strain. Their dipoles take the band edge's own slope, in place of the program's estimated offset.", "known_error": "Against measurements, and as a share of their mean size, HSE06 missed the volumes of 12 dopants in Si, Ge, GaAs and diamond by 20% on average, the pressure shifts of 16 levels in Si, Ge, GaAs and InP by 19%, and the traceless dipoles of 6 defects in Si and diamond by 26%, with every clear sign right. Most of those levels' shifts are largely the band's own. No other host was checked, and so no oxide or nitride.", "definitions": "Strain and stress are positive in tension. The conventional cell's a lies along x and its b in the plane of x and y, and tensors are listed as xx, yy, zz, yz, xz and xy. The elastic dipole is minus the formation energy's slope in the strain, with the atoms' chemical potentials fixed. The relaxation volume is that energy's slope in the pressure, where 1 Å³ is 6.24 meV/GPa. It's the crystal's change of volume at a fixed number of sites. An atom's listed neighbours are only its nearest, and may leave out bonds that are over about a tenth longer. A charged defect's values depend on where its electrons go, and have the Fermi level tied to the valence band's top unless they name the conduction band. Where a strain splits either edge, dipoles and slopes take its mean, while the series takes the highest valence state and the lowest conduction one. Under biaxial strain the crystal is a film on the named plane with a free face, and under uniaxial stress a bar along the named direction with free sides, both by linear elasticity. Slopes are for the printed orientation under each equivalent plane or direction. The series takes at each sign the one that lowers the energy most, as if the defect could turn. Each charge is oriented and turned by itself, so the difference of two charges' printed slopes needn't be a level's. The values hold only for the printed form and its copies under the host's symmetry. Any form on an unlike site or along an unlike bond wasn't strained, though it can lie close in energy and have slopes of the other sign.", "notes": ["In this host relaxation volumes, and the slopes that follow from them, can depend on the supercell's size. In r²SCAN a larger supercell changed 5 of 14 tested states' relaxation volumes in this host by 12 to 26%.", "A charged state's volume from the pressure series' energies is rough in this host. A level that involves a strongly relaxed state can depend on the cell. ", "By the search it can also take the charge -2, at which it wasn't strained.", "All the methods share a supercell and k-point that needn't have the host's symmetry. Where an unpaired electron has nearly equal orbitals to choose from, that can pick one or turn the dipole.", "DD-r²SCAN has no value for the charge 0, since an atom moved 0.45 Å from HSE06's structure.", "HSEsol has no value for the charge 0, since an atom moved 0.46 Å from HSE06's structure.", "In HSE06 a first series tipped the charge 0 into a form that is 0.01 eV lower even without strain, and all its values are for that form.", "At a biaxial strain of -2% in HSE06, the charge 0 may have changed its form, as an atom moved 0.44 Å and its energy is 20 meV lower than the stresses account for."], "host_crystal": {"space_group": "P3_221", "a_b_c_Å": {"HSE06": [4.982, 4.982, 5.467], "DD-r²SCAN": [4.904, 4.904, 5.392], "r²SCAN": [4.919, 4.919, 5.416], "HSEsol": [4.932, 4.932, 5.418]}, "volume_per_atom_Å3": {"HSE06": 13.06, "DD-r²SCAN": 12.48, "r²SCAN": 12.61, "HSEsol": 12.68}, "bulk_modulus_GPa": {"HSE06": 32, "DD-r²SCAN": 36, "r²SCAN": 38, "HSEsol": 31}, "elastic_constants_in_HSE06_GPa": {"C11": 87, "C12": -3, "C13": 7, "C14": 20, "C24": -20, "C33": 94, "C44": 55, "C56": 20, "C66": 45}, "band_gap_eV": {"HSE06": 7.7, "DD-r²SCAN": 10.63, "r²SCAN": 6.61, "HSEsol": 7.73}, "gap_under_pressure_meV_per_GPa": {"HSE06": 105.0, "DD-r²SCAN": 129.0, "r²SCAN": 93.1, "HSEsol": 104.0, "G₀W₀": 77.2}, "dipole_to_add_per_unit_charge_for_the_conduction_band_in_HSE06_eV": [3.5, 3.5, 3.0, 0.0, 0.0, 0.0]}, "states": [{"charge": 1, "net_spin_μB": 1, "structure_in_HSE06": {"point_group_within_0.04_Å": "1", "in_words": "One B has 4 O at 1.39 to 1.51 Å, and lies on a site of Si, which in the perfect crystal has 4 neighbours at a mean 1.61 Å. One As has 4 O at 1.66 to 1.68 Å, and lies on a site of Si, which in the perfect crystal has 4 neighbours at a mean 1.61 Å. The host's other largest moves are O by 0.33 Å. The largest moments, in μB, are 0.51 on O and 0.37 on O.", "nearest_atoms_Å": ["B -0.71 0.95 -0.89", "As 0.65 -0.98 0.89", "O -1.43 -0.05 -1.53", "O 0.11 1.81 -1.73", "O -1.57 2.03 -0.33", "O 0.15 0.46 0.25", "O 0.77 -2.18 -0.27", "O 2.13 -0.69 1.61", "O -0.38 -1.57 2.08"]}, "Bader_charges_and_volumes_in_HSE06": "B +2.47 e and 1.1 Å³; As +3.06 e and 7.2 Å³; the perfect host's O -1.68 e and 18.2 Å³; the perfect host's Si +3.35 e and 2.7 Å³", "elastic_dipole_eV": {"HSE06": [-4.5, -4.3, -5.7, -0.6, 1.0, 0.8], "DD-r²SCAN": [-3.8, -5.8, -4.8, -0.2, 0.4, -0.2], "r²SCAN": [-3.7, -4.7, -4.5, -0.7, 0.6, 0.7], "HSEsol": [-4.3, -4.0, -5.3, -0.7, 1.2, 0.8]}, "relaxation_volume_Å3": {"HSE06": -23.9, "DD-r²SCAN": -21.4, "r²SCAN": -18.0, "HSEsol": -23.3}, "relaxation_volume_with_the_Fermi_level_at_the_conduction_band_Å3": {"HSE06": -7.1, "DD-r²SCAN": -0.7, "r²SCAN": -3.1, "HSEsol": -6.6}, "slopes_of_the_formation_energy": {"meV_per_%_of_biaxial_strain": {"(0 0 1)": {"HSE06": 79, "DD-r²SCAN": 88, "r²SCAN": 73, "HSEsol": 77}}, "meV_per_%_of_strain_under_uniaxial_stress": {"[1 0 0]": {"HSE06": 37, "DD-r²SCAN": 26, "r²SCAN": 22, "HSEsol": 33}, "[1 1 0]": {"HSE06": 34, "DD-r²SCAN": 46, "r²SCAN": 30, "HSEsol": 31}, "[0 1 0]": {"HSE06": 43, "DD-r²SCAN": 41, "r²SCAN": 40, "HSEsol": 39}}}}, {"charge": 0, "net_spin_μB": 0, "structure_in_HSE06": {"point_group_within_0.1_Å": "1", "in_words": "One B has 3 O at 1.38 Å, and lies 0.59 Å from a site of Si, which in the perfect crystal has 4 neighbours at a mean 1.61 Å. One As has 4 O at 1.60 to 1.71 Å, and lies on a site of Si, which in the perfect crystal has 4 neighbours at a mean 1.61 Å.", "nearest_atoms_Å": ["B -0.91 1.10 -1.10", "As 0.85 -1.13 1.10", "O -1.55 1.93 -0.22", "O 0.14 1.54 -1.88", "O -1.53 -0.07 -1.46", "O 0.37 0.28 0.53", "O 0.91 -2.41 -0.02", "O 2.41 -1.04 1.76", "O -0.13 -1.79 2.35"]}, "Bader_charges_and_volumes_in_HSE06": "B +2.46 e and 1.3 Å³; As +2.98 e and 7.6 Å³", "elastic_dipole_eV": {"HSE06": [-3.1, -2.6, -2.3, -2.5, 1.2, -1.2], "r²SCAN": [-2.8, -2.9, -2.1, -2.4, 1.2, -0.6]}, "relaxation_volume_Å3": {"HSE06": -13.6, "r²SCAN": -11.1}, "slopes_of_the_formation_energy": {"meV_per_%_of_biaxial_strain": {"(0 0 1)": {"HSE06": 54, "r²SCAN": 53}}, "meV_per_%_of_strain_under_uniaxial_stress": {"[1 0 0]": {"HSE06": 19, "r²SCAN": 13}, "[1 1 0]": {"HSE06": 44, "r²SCAN": 36}, "[0 1 0]": {"HSE06": 14, "r²SCAN": 16}}}}], "levels": [{"transition": "(+1/0)", "above_the_valence_band_eV": {"HSE06": 0.72, "r²SCAN": 0.09}, "growth_of_its_distance_from_the_valence_band_meV_per_GPa": {"HSE06": 64, "r²SCAN": 43}, "growth_of_its_distance_from_the_conduction_band_meV_per_GPa": {"HSE06": 41, "r²SCAN": 50}}], "agreement_of_the_methods": "Each of the defect's volumes and slopes has 2 to 4 methods. Of the 13 that aren't close to zero, they agree on every sign, and their range is a median 19% of the largest size. They agree on the order of the charges' volumes.", "series_in_HSE06": {"hydrostatic_pressure": {"volume_change_%": [-1.5, 0.0, 1.5], "pressure_GPa": [0.52, 0.0, -0.45], "band_gap_eV": [7.754, 7.702, 7.649], "charge_+1": {"change_in_formation_energy_meV": [-71, 0, 76], "the_same_at_the_conduction_band_meV": [-19, 0, 23], "mean_distance_from_B_to_its_4_nearest_O_Å": [1.459, 1.46, 1.462], "mean_distance_from_As_to_its_4_nearest_O_Å": [1.67, 1.671, 1.671]}, "charge_0": {"change_in_formation_energy_meV": [-41, 0, 41], "mean_distance_from_B_to_its_3_nearest_O_Å": [1.379, 1.376, 1.375], "mean_distance_from_As_to_its_4_nearest_O_Å": [1.678, 1.678, 1.679]}, "(+1/0)_above_the_valence_band_eV": [0.75, 0.72, 0.686]}, "biaxial_strain_on_(0 0 1)": {"strain_%": [-2.0, -1.0, 0.0, 1.0, 2.0], "stress_GPa": [-1.82, -0.88, 0.0, 0.78, 1.53], "volume_change_per_unit_strain": 1.85, "band_gap_eV": [7.834, 7.768, 7.702, 7.633, 7.55], "rise_of_the_valence_top_beyond_its_mean_slope_meV": [-1, -1, 0, 4, 21], "charge_+1": {"change_in_formation_energy_meV": [-156, -78, 0, 84, 184], "the_same_at_the_conduction_band_meV": [-24, -13, 0, 15, 32], "mean_distance_from_B_to_its_4_nearest_O_Å": [1.458, 1.459, 1.46, 1.462, 1.464], "mean_distance_from_As_to_its_4_nearest_O_Å": [1.67, 1.67, 1.671, 1.671, 1.671]}, "charge_0": {"change_in_formation_energy_meV": [-143, -56, 0, 54, 106], "mean_distance_from_B_to_its_3_nearest_O_Å": [1.422, 1.378, 1.376, 1.376, 1.375], "mean_distance_from_As_to_its_4_nearest_O_Å": [1.674, 1.678, 1.678, 1.679, 1.678]}, "(+1/0)_above_the_valence_band_eV": [0.733, 0.743, 0.72, 0.69, 0.642]}, "uniaxial_stress_along_[1 0 0]_unless_another_is_named": {"strain_%": [-1.0, 0.0, 1.0], "stress_GPa": [-0.8, 0.0, 0.8], "volume_change_per_unit_strain": 0.89, "band_gap_eV": [7.733, 7.702, 7.657], "rise_of_the_valence_top_beyond_its_mean_slope_meV": [0, 0, 13], "charge_+1": {"direction": ["[0 1 0]", null, "[1 1 0]"], "change_in_formation_energy_meV": [-42, 0, 48], "the_same_at_the_conduction_band_meV": [-11, 0, 3], "mean_distance_from_B_to_its_4_nearest_O_Å": [1.459, 1.46, 1.461], "mean_distance_from_As_to_its_4_nearest_O_Å": [1.67, 1.671, 1.671]}, "charge_0": {"direction": ["[1 1 0]", null, "[0 1 0]"], "change_in_formation_energy_meV": [-44, 0, 11], "mean_distance_from_B_to_its_3_nearest_O_Å": [1.376, 1.376, 1.375], "mean_distance_from_As_to_its_4_nearest_O_Å": [1.678, 1.678, 1.679]}, "(+1/0)_above_the_valence_band_eV": [0.719, 0.72, 0.683]}}, "run_times": ["HSE06 relaxation and search for lower states of the perfect supercell, in the DFT code (144 atoms): 24 s on one H200.", "HSE06 relaxation and search for lower states, in the DFT code, 4 runs (144 atoms): 26 to 50 s each on one H100.", "HSE06 relaxations and searches for lower states under strain of the perfect supercell, in the DFT code, 2 runs (144 atoms): 36 to 37 s each on one H100.", "HSE06 relaxations and searches for lower states under strain of the perfect supercell, in the DFT code, 3 runs (144 atoms): 38 to 68 s each on one H200.", "HSE06 relaxations and searches for lower states under strain, in the DFT code, 3 runs (144 atoms): 145 to 169 s each on one H100.", "DD-r²SCAN relaxation and search for lower states of the perfect supercell, in the DFT code (144 atoms): 47 s on one H200.", "DD-r²SCAN relaxation and search for lower states, in the DFT code, 2 runs (144 atoms): 39 to 71 s each on one H100.", "r²SCAN relaxation and search for lower states of the perfect supercell, in the DFT code (144 atoms): 97 s on 8 vCPUs (AMD EPYC).", "r²SCAN relaxation and search for lower states, in the DFT code, 2 runs (144 atoms): 170 to 211 s each on 8 vCPUs (AMD EPYC, Intel Xeon).", "HSEsol relaxation and search for lower states of the perfect supercell, in the DFT code (144 atoms): 46 s on one H200.", "HSEsol relaxation and search for lower states, in the DFT code, 2 runs (144 atoms): 38 to 39 s each on one H100."]}